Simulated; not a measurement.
{"material": "P4₂/mnm MgF₂(101) on Pnma Sr₂Ge(100)", "family": "junctions of semiconductors and insulators", "design": {"substrate": "Sr2Ge", "film": "MgF2", "fit": 1}, "method": "One abrupt interface between two stoichiometric slabs in vacuum, at 0 K, with the film strained to the substrate. Indices are on the axes of each space group's standard setting. Each crystal was relaxed beforehand in r²SCAN+rVV10 in VASP. The learned potential PET-MAD ranked its faces and endings, and with D3 chose the arrangement, and but for magnetic metals and some other magnets set the film's thinning and inner displacements and each slab's far face, which DFT holds as they are. r²SCAN+rVV10 in our DFT code (PAW, 480 eV, dipole correction) relaxed up to 6 Å on each side of the interface, and the same atoms of each slab alone, for up to three pairs of endings. The values are those of the pair with the highest work of separation less the cost of its two cuts, which is the potential's less what the bare slabs gain in DFT. Band edges are those of the unstrained bulk crystals in HSE06, plus any spin–orbit shift from r²SCAN in VASP, lined up by the atoms' potentials in each slab's middle, and followed to the interface along any field there.", "check_against_measurements": {"summary": "The valence offsets were compared with published measurements on 103 pairs, whatever face was measured, and the conduction offsets on 40, many of them derived from measured gaps. They were 0.91 and 0.93 eV off (root mean square). Half of the valence offsets were within 0.38 eV, but 19 missed by over 1 eV, and the worst by 3.9 eV. Sorted afterwards, those with a face that is said to be made neutral by a partly filled plane, or with a warning of a field, did no better than predicting no change, and those with a gap of over 6 eV were about 1.2 eV off. The work and the dipole are unchecked. About a fifth of the library was added after this comparison: most of its magnets, ordered alloys and semimetals, every crystal of over 24 atoms, and those with Pr, Nd or a noble gas.", "properties": {"valence offset": {"bar": "missed, with a mean error in a change of 0.92 eV, against a bar of 0.35 and 1.76 for predicting no change", "least_change_taken_as_resolved": "0.95 eV"}, "conduction offset": {"bar": "missed, with a mean error in a change of 0.70 eV, against a bar of 0.35 and 1.42 for predicting no change", "least_change_taken_as_resolved": "0.95 eV"}}}, "warnings": ["Nothing tests how far the two crystals would react in time, or whether this interface could be grown. Other faces, endings or oxygen contents can give very different values."], "substrate": {"formula": "Sr2Ge", "space_group": "Pnma", "lattice_lengths_A": [8.11, 5.14, 9.569], "face": "(100)", "cells_in_the_ending": 1, "outer_planes_before_relaxing": "Sr, Sr at 1.1 Å, Ge₂ at 1.9 Å, Sr at 2.7 Å", "on_the_relaxed_bare_face": "each element's outermost atom lies at a depth of 0.0 Å for Sr and 1.2 Å for Ge", "hse06_gap_eV": 0.78, "r2scan_rvv10_gap_without_spin_orbit_coupling_eV": 0.64, "spin_orbit_coupling_included": true, "bare_ionisation_energy_eV": 2.41, "bare_electron_affinity_eV": 1.63}, "film": {"formula": "MgF2", "space_group": "P4_2/mnm", "lattice_lengths_A": [4.586, 4.586, 3.027], "face": "(101)", "cells_in_the_ending": 1, "outer_planes_before_relaxing": "F₂, Mg₂ at 0.8 Å, F₂ at 1.5 Å, F₂ at 2.5 Å", "on_the_relaxed_bare_face": "each element's outermost atom lies at a depth of 0.0 Å for F and 0.9 Å for Mg", "note": "The lattice lengths are the unstrained crystal's, and the bare levels the strained film's.", "hse06_gap_eV": 9.63, "r2scan_rvv10_gap_without_spin_orbit_coupling_eV": 8.14, "spin_orbit_coupling_included": false, "bare_ionisation_energy_eV": 10.71, "bare_electron_affinity_eV": 1.07}, "fit": "4 cells of MgF₂(101) on 2 of Sr₂Ge(100), with [12-1] along [010], in 98.4 Å² and 264 atoms; the film is strained by +1.9% and −4.2% in the plane and +1.2% along its normal", "values": {"valence_offset_eV": -8.05, "conduction_offset_eV": 0.8, "work_of_separation_J_per_m2": 0.55, "shortest_distance_across_A": 2.46, "interface_dipole_eV": 0.24, "alignment": "straddling (type I), with the lower conduction edge in Sr₂Ge and the higher valence edge in Sr₂Ge"}, "standard_errors": {}, "definitions": {"valence_offset_eV": "The film's valence edge less the substrate's.", "conduction_offset_eV": "The film's conduction edge less the substrate's.", "work_of_separation_J_per_m2": "The energy to part the interface into two relaxed slabs, with the film still strained.", "shortest_distance_across_A": "The shortest distance between an atom of the substrate and one of the film.", "interface_dipole_eV": "How far joining raises the film's levels against the substrate's, from where a common vacuum level puts them."}, "search": ["the learned potential PET-MAD, with D3's dispersion, relaxed 32 placings, and has a work of separation of 0.77 J/m² for this one", "Sr₂Ge ends, before relaxing and in one cell of its face, in Sr, Sr at 1.1 Å, Ge₂ at 1.9 Å, Sr at 2.7 Å", "MgF₂ ends, before relaxing and in one cell of its face, in F₂, Mg₂ at 0.8 Å, F₂ at 1.5 Å, F₂ at 2.5 Å"], "other_endings": [], "bonding": "shortest distance across 2.46 Å (F–Sr, the film's atom first); contacts within 1.17 times their covalent radii and 0.7 Å of both atoms' shortest: F–Sr 6.1 per nm² at 2.46–2.57 Å, Mg–Sr 1.0 per nm² at 3.15 Å", "structure": {"cell_A": [[-10.28, 0.0, 0.0], [-5.14, -9.569, 0.0], [0.0, 0.0, 60.48]], "symbols": "Sr Sr Ge Ge Sr Sr Sr Sr Ge Ge Sr Sr Sr Sr Ge Ge Sr Sr Sr Sr Ge Ge Sr Sr Sr Sr Ge Ge Sr Sr Sr Sr Ge Ge Sr Sr Sr Sr Ge Ge Sr Sr Sr Sr Ge Ge Sr Sr Sr Sr Ge Ge Sr Sr Sr Sr Ge Ge Sr Sr Sr Sr Ge Ge Sr Sr Sr Sr Ge Ge Sr Sr F F Mg Mg F F F F Mg Mg F F F F Mg Mg F F F F Mg Mg F F F F Mg Mg F F F F Mg Mg F F F F Mg Mg F F F F Mg Mg F F F F Mg Mg F F F F Mg Mg F F F F Mg Mg F F F F Mg Mg F F F F Mg Mg F F F F Mg Mg F F F F Mg Mg F F F F Mg Mg F F F F Mg Mg F F F F Mg Mg F F F F Mg Mg F F F F Mg Mg F F F F Mg Mg F F F F Mg Mg F F F F Mg Mg F F F F Mg Mg F F F F Mg Mg F F F F Mg Mg F F F F Mg Mg F F F F Mg Mg F F F F Mg Mg F F F F Mg Mg F F F F Mg Mg F F F F Mg Mg F F", "substrate_atoms": 72, "positions_from_the_learned_potential_A": [[-8.99, -1.84, 7.78], [-9.0, -5.79, 8.26], [-6.42, -3.71, 9.01], [-8.99, -8.59, 9.48], [-6.42, -0.57, 10.14], [-6.42, -6.45, 11.11], [-8.99, -3.1, 11.47], [-9.0, -8.82, 12.64], [-6.43, -0.97, 13.34], [-9.0, -5.76, 13.4], [-6.43, -4.03, 14.16], [-6.43, -7.89, 15.24], [-9.0, -1.68, 15.55], [-9.0, -5.54, 16.63], [-6.43, -3.81, 17.39], [-9.0, -8.6, 17.45], [-6.43, -0.75, 18.22], [-6.43, -6.46, 19.3], [-9.0, -3.11, 19.6], [-9.0, -8.82, 20.68], [-6.43, -0.97, 21.45], [-9.0, -5.76, 21.51], [-6.43, -4.03, 22.27], [-6.43, -7.89, 23.36], [-9.0, -1.68, 23.66], [-9.0, -5.54, 24.74], [-6.43, -3.81, 25.5], [-9.0, -8.6, 25.56], [-6.41, -0.72, 26.28], [-6.43, -6.48, 27.44], [-8.8, -3.15, 27.76], [-9.07, -8.96, 28.83], [-6.45, -1.03, 29.4], [-8.99, -5.8, 29.76], [-6.34, -3.83, 30.78], [-6.52, -7.57, 31.09], [-3.85, -1.84, 7.78], [-3.86, -5.79, 8.26], [-11.56, -3.71, 9.01], [-14.13, -8.59, 9.48], [-1.28, -0.57, 10.14], [-11.56, -6.45, 11.11], [-3.85, -3.1, 11.47], [-14.14, -8.82, 12.64], [-1.29, -0.97, 13.34], [-3.86, -5.76, 13.4], [-11.57, -4.03, 14.16], [-11.57, -7.89, 15.24], [-3.86, -1.68, 15.55], [-3.86, -5.54, 16.63], [-11.57, -3.81, 17.39], [-14.14, -8.6, 17.45], [-1.29, -0.75, 18.22], [-11.57, -6.46, 19.3], [-3.86, -3.11, 19.6], [-14.14, -8.82, 20.68], [-1.29, -0.97, 21.45], [-3.86, -5.76, 21.51], [-11.57, -4.03, 22.27], [-11.57, -7.89, 23.36], [-3.86, -1.68, 23.66], [-3.86, -5.54, 24.74], [-11.57, -3.81, 25.5], [-14.14, -8.6, 25.56], [-1.29, -0.76, 26.35], [-11.55, -6.4, 27.44], [-3.9, -3.11, 27.88], [-14.14, -9.01, 28.84], [-1.35, -0.83, 29.49], [-3.83, -5.72, 29.95], [-11.29, -3.62, 30.55], [-11.71, -7.43, 31.06], [-3.53, -5.85, 52.7], [-2.69, -3.22, 52.56], [-2.58, -1.47, 51.81], [-12.44, -4.92, 51.83], [-10.82, -4.01, 51.12], [-11.7, -6.69, 51.14], [-2.78, -4.42, 50.04], [-1.9, -1.75, 50.0], [-4.52, -4.66, 49.29], [-11.55, -3.49, 49.29], [-10.07, -2.54, 48.48], [-10.95, -5.2, 48.52], [-2.06, -2.93, 47.52], [-3.73, -5.07, 47.49], [-3.76, -3.21, 46.72], [-10.83, -2.02, 46.72], [-11.89, -5.88, 45.92], [-10.21, -3.75, 45.95], [-1.28, -1.48, 44.97], [-2.95, -3.61, 44.94], [-2.98, -1.76, 44.17], [-12.62, -5.35, 44.16], [-11.11, -4.43, 43.36], [-12.0, -7.08, 43.39], [-3.07, -4.81, 42.41], [-2.17, -2.16, 42.38], [-4.77, -5.09, 41.61], [-11.84, -3.9, 41.61], [-10.33, -2.98, 40.81], [-11.22, -5.63, 40.84], [-2.29, -3.36, 39.86], [-3.96, -5.49, 39.83], [-3.99, -3.64, 39.05], [-11.06, -2.45, 39.05], [-12.14, -6.29, 38.23], [-10.47, -4.17, 38.24], [-1.57, -1.89, 37.28], [-3.21, -4.0, 37.2], [-3.27, -2.14, 36.47], [-12.94, -5.72, 36.55], [-11.38, -4.95, 35.68], [-9.86, -2.73, 35.71], [-3.35, -5.22, 34.62], [-2.46, -2.56, 34.57], [-2.59, -0.6, 33.85], [-12.04, -4.33, 33.98], [-10.7, -3.43, 32.96], [-11.48, -6.09, 33.19], [-9.96, -8.24, 52.7], [-9.11, -5.61, 52.56], [-9.0, -3.87, 51.81], [-8.58, -7.31, 51.83], [-6.97, -6.4, 51.12], [-7.84, -9.08, 51.14], [-9.21, -6.81, 50.04], [-8.32, -4.14, 50.0], [-10.94, -7.05, 49.29], [-7.7, -5.88, 49.29], [-6.22, -4.93, 48.48], [-7.1, -7.6, 48.52], [-8.48, -5.32, 47.52], [-10.16, -7.46, 47.49], [-10.18, -5.6, 46.72], [-6.97, -4.41, 46.72], [-8.03, -8.28, 45.92], [-6.36, -6.14, 45.95], [-7.7, -3.87, 44.97], [-9.38, -6.01, 44.94], [-9.41, -4.15, 44.17], [-8.76, -7.74, 44.16], [-7.25, -6.83, 43.36], [-8.15, -9.48, 43.39], [-9.49, -7.21, 42.41], [-8.6, -4.55, 42.38], [-11.2, -7.49, 41.61], [-7.98, -6.29, 41.61], [-6.47, -5.37, 40.81], [-7.37, -8.02, 40.84], [-8.71, -5.75, 39.86], [-10.39, -7.89, 39.83], [-10.42, -6.03, 39.05], [-7.2, -4.84, 39.05], [-8.26, -8.73, 38.21], [-6.65, -6.57, 38.21], [-7.96, -4.31, 37.23], [-9.63, -6.43, 37.22], [-9.68, -4.57, 36.5], [-8.99, -8.14, 36.5], [-7.52, -7.2, 35.61], [-5.87, -5.11, 35.58], [-9.77, -7.6, 34.68], [-8.95, -4.89, 34.53], [-9.08, -2.93, 33.97], [-8.26, -6.61, 33.9], [-6.78, -5.81, 32.93], [-7.66, -8.34, 33.12], [-0.96, -1.06, 52.7], [-5.26, -8.0, 52.56], [-5.15, -6.26, 51.81], [-9.87, -0.14, 51.83], [-13.39, -8.79, 51.12], [-9.13, -1.9, 51.14], [-5.35, -9.21, 50.04], [-4.47, -6.53, 50.0], [-7.09, -9.44, 49.29], [-14.12, -8.27, 49.29], [-12.64, -7.33, 48.48], [-8.38, -0.42, 48.52], [-4.63, -7.72, 47.52], [-1.16, -0.28, 47.49], [-6.33, -8.0, 46.72], [-13.4, -6.8, 46.72], [-9.32, -1.1, 45.92], [-12.78, -8.54, 45.95], [-3.85, -6.26, 44.97], [-5.52, -8.4, 44.94], [-5.55, -6.55, 44.17], [-10.05, -0.56, 44.16], [-13.68, -9.22, 43.36], [-9.43, -2.3, 43.39], [-0.5, -0.03, 42.41], [-4.74, -6.95, 42.38], [-2.2, -0.31, 41.61], [-14.41, -8.68, 41.61], [-12.9, -7.77, 40.81], [-8.65, -0.85, 40.84], [-4.86, -8.15, 39.86], [-1.39, -0.71, 39.83], [-6.56, -8.43, 39.05], [-13.63, -7.23, 39.05], [-9.56, -1.52, 38.19], [-13.05, -8.97, 38.27], [-4.15, -6.66, 37.28], [-5.8, -8.79, 37.18], [-5.82, -6.94, 36.44], [-10.38, -0.95, 36.48], [-8.81, -0.12, 35.7], [-12.42, -7.51, 35.86], [-0.76, -0.43, 34.55], [-5.0, -7.37, 34.47], [-5.08, -5.39, 33.8], [-14.51, -9.14, 33.93], [-13.03, -8.25, 33.05], [-8.92, -1.25, 33.12], [-7.39, -3.46, 52.7], [-6.54, -0.82, 52.56], [-11.57, -8.65, 51.81], [-6.01, -2.53, 51.83], [-4.4, -1.61, 51.12], [-5.27, -4.3, 51.14], [-6.64, -2.03, 50.04], [-10.89, -8.92, 50.0], [-8.37, -2.27, 49.29], [-5.13, -1.09, 49.29], [-3.65, -0.15, 48.48], [-4.53, -2.81, 48.52], [-5.91, -0.54, 47.52], [-7.59, -2.67, 47.49], [-7.61, -0.82, 46.72], [-9.54, -9.19, 46.72], [-5.46, -3.49, 45.92], [-3.78, -1.36, 45.95], [-10.27, -8.66, 44.97], [-6.81, -1.22, 44.94], [-11.98, -8.94, 44.17], [-6.19, -2.96, 44.16], [-4.68, -2.04, 43.36], [-5.58, -4.69, 43.39], [-6.92, -2.42, 42.41], [-11.17, -9.34, 42.38], [-8.63, -2.7, 41.61], [-5.41, -1.51, 41.61], [-3.9, -0.59, 40.81], [-4.8, -3.24, 40.84], [-6.14, -0.97, 39.86], [-7.82, -3.1, 39.83], [-7.85, -1.25, 39.05], [-4.63, -0.05, 39.05], [-5.69, -3.96, 38.17], [-4.07, -1.78, 38.23], [-10.52, -9.07, 37.25], [-7.05, -1.67, 37.24], [-12.25, -9.4, 36.56], [-6.46, -3.37, 36.46], [-4.96, -2.46, 35.62], [-3.27, -0.3, 35.67], [-7.27, -2.78, 34.65], [-6.34, -0.12, 34.7], [-11.59, -7.75, 34.21], [-5.68, -1.82, 33.92], [-4.26, -0.95, 33.06], [-5.32, -3.56, 33.05]], "relaxed_positions_A": [[-8.99, -1.84, 7.78], [-9.0, -5.79, 8.26], [-6.42, -3.71, 9.01], [-8.99, -8.59, 9.48], [-6.42, -0.57, 10.14], [-6.42, -6.45, 11.11], [-8.99, -3.1, 11.47], [-9.0, -8.82, 12.64], [-6.43, -0.97, 13.34], [-9.0, -5.76, 13.4], [-6.43, -4.03, 14.16], [-6.43, -7.89, 15.24], [-9.0, -1.68, 15.55], [-9.0, -5.54, 16.63], [-6.43, -3.81, 17.39], [-9.0, -8.6, 17.45], [-6.43, -0.75, 18.22], [-6.43, -6.46, 19.3], [-9.0, -3.11, 19.6], [-9.0, -8.82, 20.68], [-6.43, -0.97, 21.45], [-9.0, -5.76, 21.51], [-6.43, -4.03, 22.27], [-6.43, -7.89, 23.36], [-9.0, -1.68, 23.66], [-9.0, -5.54, 24.74], [-6.43, -3.81, 25.5], [-9.0, -8.6, 25.56], [-6.42, -0.75, 26.29], [-6.44, -6.51, 27.39], [-8.8, -3.15, 27.82], [-9.1, -8.97, 28.86], [-6.48, -1.05, 29.43], [-9.01, -5.82, 29.86], [-6.32, -3.85, 30.79], [-6.55, -7.6, 31.05], [-3.85, -1.84, 7.78], [-3.86, -5.79, 8.26], [-11.56, -3.71, 9.01], [-14.13, -8.59, 9.48], [-1.28, -0.57, 10.14], [-11.56, -6.45, 11.11], [-3.85, -3.1, 11.47], [-14.14, -8.82, 12.64], [-1.29, -0.97, 13.34], [-3.86, -5.76, 13.4], [-11.57, -4.03, 14.16], [-11.57, -7.89, 15.24], [-3.86, -1.68, 15.55], [-3.86, -5.54, 16.63], [-11.57, -3.81, 17.39], [-14.14, -8.6, 17.45], [-1.29, -0.75, 18.22], [-11.57, -6.46, 19.3], [-3.86, -3.11, 19.6], [-14.14, -8.82, 20.68], [-1.29, -0.97, 21.45], [-3.86, -5.76, 21.51], [-11.57, -4.03, 22.27], [-11.57, -7.89, 23.36], [-3.86, -1.68, 23.66], [-3.86, -5.54, 24.74], [-11.57, -3.81, 25.5], [-14.14, -8.6, 25.56], [-1.29, -0.79, 26.36], [-11.56, -6.42, 27.39], [-3.91, -3.12, 27.89], [-14.14, -9.0, 28.82], [-1.35, -0.83, 29.48], [-3.88, -5.78, 29.9], [-11.31, -3.63, 30.57], [-11.78, -7.44, 31.04], [-3.52, -5.85, 52.64], [-2.68, -3.22, 52.5], [-2.57, -1.48, 51.75], [-12.43, -4.92, 51.77], [-10.82, -4.01, 51.06], [-11.69, -6.69, 51.08], [-2.77, -4.43, 49.98], [-1.89, -1.75, 49.94], [-4.51, -4.66, 49.23], [-11.54, -3.49, 49.23], [-10.07, -2.55, 48.42], [-10.95, -5.21, 48.47], [-2.05, -2.93, 47.47], [-3.73, -5.07, 47.44], [-3.75, -3.21, 46.66], [-10.82, -2.02, 46.66], [-11.88, -5.89, 45.86], [-10.2, -3.75, 45.89], [-1.27, -1.48, 44.91], [-2.95, -3.62, 44.88], [-2.97, -1.76, 44.11], [-12.61, -5.35, 44.11], [-11.1, -4.44, 43.31], [-11.99, -7.09, 43.34], [-3.06, -4.82, 42.35], [-2.17, -2.16, 42.32], [-4.76, -5.1, 41.55], [-11.83, -3.9, 41.55], [-10.32, -2.98, 40.75], [-11.21, -5.64, 40.78], [-2.28, -3.36, 39.8], [-3.96, -5.5, 39.77], [-3.98, -3.64, 39.0], [-11.05, -2.45, 39.0], [-12.14, -6.26, 38.22], [-10.44, -4.18, 38.23], [-1.55, -1.91, 37.24], [-3.22, -4.01, 37.19], [-3.25, -2.16, 36.39], [-12.93, -5.73, 36.49], [-11.39, -4.89, 35.68], [-9.78, -2.74, 35.67], [-3.36, -5.24, 34.67], [-2.46, -2.59, 34.57], [-2.54, -0.63, 33.77], [-12.09, -4.36, 33.93], [-10.72, -3.46, 32.97], [-11.5, -6.13, 33.23], [-9.95, -8.24, 52.64], [-9.11, -5.61, 52.5], [-8.99, -3.87, 51.75], [-8.57, -7.32, 51.77], [-6.96, -6.4, 51.06], [-7.84, -9.08, 51.08], [-9.2, -6.82, 49.98], [-8.31, -4.14, 49.94], [-10.94, -7.05, 49.23], [-7.69, -5.88, 49.23], [-6.21, -4.94, 48.42], [-7.09, -7.6, 48.47], [-8.47, -5.33, 47.47], [-10.15, -7.46, 47.44], [-10.18, -5.61, 46.66], [-6.96, -4.41, 46.66], [-8.03, -8.28, 45.86], [-6.35, -6.15, 45.89], [-7.69, -3.87, 44.91], [-9.37, -6.01, 44.88], [-9.4, -4.16, 44.11], [-8.76, -7.74, 44.11], [-7.25, -6.83, 43.31], [-8.14, -9.48, 43.34], [-9.49, -7.21, 42.35], [-8.59, -4.56, 42.32], [-11.19, -7.49, 41.55], [-7.98, -6.29, 41.55], [-6.47, -5.38, 40.75], [-7.36, -8.03, 40.78], [-8.71, -5.76, 39.8], [-10.38, -7.89, 39.77], [-10.41, -6.04, 39.0], [-7.2, -4.84, 39.0], [-8.27, -8.7, 38.19], [-6.61, -6.58, 38.19], [-7.95, -4.32, 37.22], [-9.63, -6.44, 37.2], [-9.66, -4.59, 36.43], [-8.98, -8.16, 36.42], [-7.53, -7.16, 35.58], [-5.83, -5.12, 35.59], [-9.75, -7.63, 34.65], [-8.93, -4.93, 34.56], [-9.05, -3.03, 33.87], [-8.3, -6.63, 33.77], [-6.73, -5.85, 32.93], [-7.59, -8.36, 33.14], [-0.95, -1.07, 52.64], [-5.25, -8.0, 52.5], [-5.14, -6.26, 51.75], [-9.86, -0.14, 51.77], [-13.39, -8.79, 51.06], [-9.12, -1.91, 51.08], [-5.34, -9.21, 49.98], [-4.46, -6.54, 49.94], [-7.08, -9.45, 49.23], [-14.11, -8.27, 49.23], [-12.64, -7.33, 48.42], [-8.38, -0.42, 48.47], [-4.62, -7.72, 47.47], [-1.16, -0.28, 47.44], [-6.32, -8.0, 46.66], [-13.39, -6.8, 46.66], [-9.31, -1.1, 45.86], [-12.77, -8.54, 45.89], [-3.84, -6.27, 44.91], [-5.52, -8.4, 44.88], [-5.54, -6.55, 44.11], [-10.04, -0.57, 44.11], [-13.67, -9.22, 43.31], [-9.42, -2.3, 43.34], [-0.49, -0.03, 42.35], [-4.74, -6.95, 42.32], [-2.19, -0.31, 41.55], [-14.4, -8.69, 41.55], [-12.89, -7.77, 40.75], [-8.64, -0.85, 40.78], [-4.85, -8.15, 39.8], [-1.39, -0.71, 39.77], [-6.55, -8.43, 39.0], [-13.62, -7.23, 39.0], [-9.56, -1.5, 38.17], [-13.01, -8.97, 38.26], [-4.14, -6.69, 37.26], [-5.81, -8.81, 37.16], [-5.81, -6.97, 36.35], [-10.36, -0.97, 36.4], [-8.82, -0.06, 35.67], [-12.33, -7.5, 35.85], [-0.76, -0.46, 34.56], [-4.98, -7.38, 34.5], [-5.05, -5.43, 33.75], [-14.54, -9.17, 33.83], [-13.02, -8.29, 33.06], [-8.88, -1.3, 33.17], [-7.38, -3.46, 52.64], [-6.54, -0.83, 52.5], [-11.56, -8.65, 51.75], [-6.0, -2.53, 51.77], [-4.39, -1.62, 51.06], [-5.27, -4.3, 51.08], [-6.63, -2.03, 49.98], [-10.88, -8.93, 49.94], [-8.37, -2.27, 49.23], [-5.12, -1.1, 49.23], [-3.64, -0.15, 48.42], [-4.52, -2.81, 48.47], [-5.9, -0.54, 47.47], [-7.58, -2.68, 47.44], [-7.61, -0.82, 46.66], [-9.54, -9.2, 46.66], [-5.46, -3.5, 45.86], [-3.78, -1.36, 45.89], [-10.26, -8.66, 44.91], [-6.8, -1.22, 44.88], [-11.97, -8.94, 44.11], [-6.19, -2.96, 44.11], [-4.68, -2.04, 43.31], [-5.57, -4.69, 43.34], [-6.92, -2.42, 42.35], [-11.16, -9.34, 42.32], [-8.62, -2.7, 41.55], [-5.41, -1.51, 41.55], [-3.9, -0.59, 40.75], [-4.79, -3.24, 40.78], [-6.14, -0.97, 39.8], [-7.81, -3.11, 39.77], [-7.84, -1.25, 39.0], [-4.63, -0.06, 39.0], [-5.69, -3.93, 38.17], [-4.03, -1.78, 38.21], [-10.5, -9.09, 37.23], [-7.05, -1.68, 37.22], [-12.25, -9.41, 36.51], [-6.45, -3.4, 36.39], [-4.97, -2.44, 35.61], [-3.21, -0.31, 35.66], [-7.27, -2.83, 34.65], [-6.33, -0.15, 34.71], [-11.56, -7.82, 34.16], [-5.72, -1.84, 33.85], [-4.26, -0.95, 33.12], [-5.33, -3.6, 33.07]], "largest_force_eV_per_A": 0.04}, "run_times": ["structure search with the learned potential PET-MAD and D3 (264 atoms): 834 s on 16 vCPUs (AMD EPYC).", "r²SCAN+rVV10 potentials and edges of a bulk crystal in our DFT code, 2 runs (6 to 12 atoms): 3 to 7 s each on 16 vCPUs (AMD EPYC).", "HSE06 band edges of a bulk crystal in our DFT code, 2 runs (6 to 12 atoms): 5 to 15 s each on 16 vCPUs (Intel Xeon).", "r²SCAN+rVV10 relaxation of a slab in our DFT code, 3 runs (72 to 264 atoms): 76 to 1,527 s each on 16 vCPUs (AMD EPYC, Intel Xeon).", "r²SCAN+rVV10 single point of a slab in our DFT code (264 atoms): 636 s on 60 vCPUs (Intel Xeon).", "r²SCAN+rVV10 single point of a slab in our DFT code, 2 runs (72 to 192 atoms): 74 to 104 s each on 16 vCPUs (AMD EPYC, Intel Xeon)."]}